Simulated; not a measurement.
{"reaction": "RuCl2(CO)3 + SiF2 → Ru(SiClF2)Cl(CO)3", "what": "Insertion in the gas: SiF2 inserts into the Ru–Cl bond.", "about": "One reaction of two uncharged molecules in the gas. The first is a precursor for atomic layer or chemical vapour deposition, a fragment of one or the product of its earlier exchanges, and the other a co-reactant, etchant, by-product or radical that it may meet. Such reactions run where doses overlap, and are only analogues of those on a surface. The reaction was listed by rule, so the same pair may react faster in another way, and its molecules may never have been made. Each is taken as a monomer, though some, such as BH3 and many of Al's, dimerise. Formulas show which atoms are joined, and no multiple bonds.", "method": {"program": "PySCF 2.15.1, in Gaussian basis sets with density fitting. Elements beyond Kr have scalar-relativistic core potentials, and lighter ones no relativity.", "search": "The learned potential OrbMol-v2 searched each molecule's shapes, conformers and spins. It sought the path from random guesses with the bonds half made, and by drawing the free molecules together, and followed each saddle down on both sides. Isomers of one complex are taken to interconvert freely.", "structures": "The lowest few forms of each molecule and the lowest path's saddles were relaxed in ωB97X-D3(BJ), in def2-TZVP with def2-SVP on C and H. So were that path's intermediates, and the reactants' complex and the deepest one where the potential binds them by over 34 kJ/mol, in one whole spin. That functional also gave the harmonic vibrations (by finite differences), the dipoles, the Mayer bond orders and the Hirshfeld charges, whose free atoms are spherical, spin-restricted Hartree–Fock ones. A structure that is marked as repeated is ωB97X-V's instead, as are its vibrations.", "energies": "Single points on those structures in def2-TZVPD, with no counterpoise correction. ωB97M-V is the main method, and each molecule has the spin that is lowest in it. Open shells are unrestricted, and so is a singlet saddle, pair's complex or molecule with a partly filled d shell, where ωB97X-D3(BJ) finds that lower. Those states were tested for stability only in that functional, from which the others start. The d⁰ molecules of Cr, Ru and Os were tested too, unless a doubt says otherwise, but are taken as open shells only where all four functionals prefer that by 8 kJ/mol or more, since exact exchange favours it. Other singlet molecules are restricted and untested. r²SCAN has no exact exchange, and usually puts barriers too low. Spin–orbit coupling is left out, but for the levels of free O, OH and halogen atoms, which are from separate first-order PBE0 runs in our DFT code.", "CCSD(T)": "On restricted Hartree–Fock orbitals with a frozen core, in def2-TZVPP, plus MP2's change on going to def2-QZVPP. It isn't extrapolated to a complete basis. Transition metals' outer s and p shells, and the d shells of Ga to Br and In to I, are correlated in these valence bases with no counterpoise correction, which overbinds their saddles and complexes (by up to 26 kJ/mol, or 39%, in a few tests in MP2).", "thermal_terms": "Ideal gases at 1 bar, of rigid rotors with unscaled harmonic vibrations, each in one conformer. The entropy of modes under about 100 cm⁻¹ is damped by Grimme's formula. All the methods share these terms.", "rates": "Transition-state theory from the free reactants over each saddle, with Eckart's tunnelling. That is in series with their meeting, as hard spheres 5 Å across, and with the products' parting, by detailed balance with such a meeting (or for a single product, with its falling apart at kT/h). They're forward rates, in the limit of high pressure, with any complex in a steady state. An error of 10 kJ/mol changes one eightfold at 300 °C. The shared entropies' error can be tenfold too, and isn't in the spread."}, "known_errors": ["Against measurements on small molecules, ωB97M-V missed three of our five marks. Its reaction enthalpies are off by 7 kJ/mol on average (8%) in 27 cases with no transition metal, which passed, and by 20 (24%) in 14 with one, which missed. Its 16 rates of abstraction are off threefold on average, which passed. Its 12 other rates are off twentyfold, and their changes between like cases by 106%, which missed. The worst are its only two of transition metals: Ti(NMe2)4 with NH3 is ten million times too slow, for no known reason, and Fe(CO)4 with H2, which changes spin, 20,000 times too fast. Its 20 activation energies are off by 7 kJ/mol (42%), which missed. In that order CCSD(T), which lacks that Ti case, is off by 6%, 16%, elevenfold, eightfold and 21%. Four more cases have no calculated rate. Nearly all the rates are of silanes and germanes, and none is of Mo, W, Ru, Rh or Ir, nor of an exchange between centres, a silylation, an addition to an oxo or a transfer of O.", "In 47 random cases with a rate, most of them small, a separate search from other random starts gave one over ten times higher in 1 (2%), by 300,000 times, and over ten times lower in 2.", "DFT refines only the potential's lowest saddle for a stage, unless that fails. "], "molecules": {"RuCl2(CO)3": {"spin": "singlet", "reacting_bonds": ["Ru–Cl 2.31 Å, order 0.95"], "charges_e": ["Ru +0.39"], "dipole_D": 5.61, "symmetry_number": 1}, "SiF2": {"spin": "singlet", "dipole_D": 1.09, "symmetry_number": 2}, "Ru(SiClF2)Cl(CO)3": {"spin": "singlet", "reacting_bonds": ["Ru–Si 2.27 Å, order 1.08", "Si–Cl 2.03 Å, order 1.22"], "charges_e": ["Ru +0.23", "Si +0.33"], "dipole_D": 3.02, "symmetry_number": 1}}, "the_parted_bond_in_the_product": "Ru–Cl 3.56 Å, order 0.05", "reaction_enthalpy_at_298_K_kJ_mol": {"ωB97M-V": -278.6, "PW6B95-D3(BJ)": -281.8, "PBE0-D3(BJ)": -292.8, "r²SCAN-D4": -294.4, "CCSD(T)": -293.6, "range": "15.8 kJ/mol, 5% of their mean size", "signs": "agree"}, "of_which_zero_point_kJ_mol": 7.6, "reaction_entropy_at_298_K_J_mol_K": -177.2, "ωB97M-V_reaction_free_energy_at_1_bar_kJ_mol": {"100 °C": -211.8, "200 °C": -193.3, "300 °C": -174.8, "400 °C": -156.4}, "paths": [{"whole_spin": "singlet", "tries": 64, "path": "The lowest found. A lower one may exist.", "stages": [{"no_barrier": "On the potential the free reactants can fall together into an intermediate with both the old and the new bonds with no barrier. ωB97X-D3(BJ) single points at 21 places on that approach, from +2 to -256 kJ/mol over those molecules in their lowest spins, show none over 4 kJ/mol, though one between two of them wouldn't show, and that functional and basis tend to bind more than ωB97M-V does."}, {"repeated": "So it was repeated in ωB97X-V, which gave any structure and vibrations here.", "saddle_between": "an intermediate with both the old and the new bonds and the product, by descents in DFT", "imaginary_mode_cm-1": "47i", "enthalpy_over_the_free_reactants_at_298_K_kJ_mol": {"ωB97M-V": -221.5, "PW6B95-D3(BJ)": -223.5, "PBE0-D3(BJ)": -234.5, "r²SCAN-D4": -236.3, "CCSD(T)": -228.9, "range": "14.8 kJ/mol, 6% of their mean size", "signs": "agree"}, "of_which_zero_point_kJ_mol": 5.8, "entropy_at_298_K_J_mol_K": -185.9, "parting": ["Ru–Cl 3.04 Å, order 0.19"], "forming": ["Ru–Si 2.31 Å, order 0.88", "Si–Cl 2.08 Å, order 1.05"], "charge_on_the_first_reactants_atoms_e": 0.03, "structure_Å": "Ru 0.00 0.00 0.00; C 1.06 -0.70 1.65; O 1.57 -1.13 2.56; C 1.45 -0.02 -1.25; O 2.30 -0.03 -2.00; C -0.66 -1.57 -0.68; O -1.10 -2.55 -1.08; Cl -1.79 0.30 1.49; Cl -0.33 2.96 -0.60; F -0.83 1.32 -3.03; Si -1.21 1.30 -1.48; F -2.79 1.45 -1.47"}], "lowest_complexes_found": [{"what": "an intermediate with both the old and the new bonds", "enthalpy_over_the_free_reactants_at_298_K_kJ_mol": {"ωB97M-V": -224.3, "PW6B95-D3(BJ)": -222.4, "PBE0-D3(BJ)": -229.8, "r²SCAN-D4": -233.3, "range": "10.9 kJ/mol, 5% of their mean size", "signs": "agree"}, "entropy_at_298_K_J_mol_K": -176.6, "parting": ["Ru–Cl 2.59 Å, order 0.39"], "forming": ["Ru–Si 2.27 Å, order 0.93", "Si–Cl 2.14 Å, order 0.89"], "charge_on_the_first_reactants_atoms_e": -0.01}, {"what": "the reactants' complex", "enthalpy_over_the_free_reactants_at_298_K_kJ_mol": {"ωB97M-V": -100.2, "PW6B95-D3(BJ)": -92.0, "PBE0-D3(BJ)": -87.1, "r²SCAN-D4": -91.1, "range": "13.1 kJ/mol, 14% of their mean size", "signs": "agree"}, "entropy_at_298_K_J_mol_K": -177.6, "parting": ["Ru–Cl 2.41 Å, order 0.62"], "forming": ["Ru–Si 3.22 Å, order 0.06", "Si–Cl 2.42 Å, order 0.57"], "other_bonds_between_the_two": ["Ru–F 2.15 Å, order 0.25"], "charge_on_the_first_reactants_atoms_e": 0.15}]}], "rates": {"°C": [100, 200, 300, 400], "log10_rate_constant_cm3_per_molecule_and_s": {"ωB97M-V": [-9.5, -9.5, -9.4, -9.4], "PW6B95-D3(BJ)": [-9.5, -9.5, -9.4, -9.4], "PBE0-D3(BJ)": [-9.5, -9.5, -9.4, -9.4], "r²SCAN-D4": [-9.5, -9.5, -9.4, -9.4], "CCSD(T)": [-9.5, -9.5, -9.4, -9.4], "range": [0.0, 0.0, 0.0, 0.0]}, "ωB97M-V_log10_chance_per_collision": [0.0, 0.0, 0.0, 0.0], "ωB97M-V_limited_at_300_°C_by": "the reactants' meeting, so this is only a ceiling, and the need to line up can make the real rate far lower", "ωB97M-V_tunnelling_factor_at_the_highest_saddle": [1.0, 1.0, 1.0, 1.0]}, "doubts": ["A single product has to lose its energy in collisions, so at a reactor's low pressure the rate can be far lower, or the product may fall apart in another way.", "Some of these results are doubtful; see the notes after them."], "notes_on_the_results": {"doubts": ["On the potential the singlet saddle's descent towards the products stops in a strained form, about 55 kJ/mol over them. The way between the two wasn't sought, so the barrier may be higher.", "Its highest saddle lies below the free reactants in electronic energy, where transition-state theory overstates the rate."]}, "run_times": ["search over shapes, conformers and spins, with the learned potential OrbMol-v2, 3 runs (3 to 12 atoms): 10 to 79 s each on 4 vCPUs (AMD EPYC, Intel Xeon).", "ωB97X-D3(BJ) relaxations and vibrations, and single points in four functionals, in PySCF (9 atoms): 884 s on 8 vCPUs (AMD EPYC).", "ωB97X-D3(BJ) relaxations and vibrations, and single points in four functionals, in PySCF (3 atoms): 40 s on 4 vCPUs (AMD EPYC).", "ωB97X-D3(BJ) relaxations and vibrations, and single points in four functionals, in PySCF (12 atoms): 1,953 s on 16 vCPUs (AMD EPYC).", "search for a reaction's path, with the learned potential OrbMol-v2 (12 atoms): 235 s on 16 vCPUs (AMD EPYC).", "ωB97X-D3(BJ) single points along a path, in PySCF (12 atoms): 1,214 s on 16 vCPUs (AMD EPYC).", "ωB97X-D3(BJ) saddle search and vibrations, and single points in four functionals, in PySCF (12 atoms): 1,800 s on 16 vCPUs (AMD EPYC).", "ωB97X-V saddle search and vibrations, and single points in four functionals, in PySCF (12 atoms): 3,870 s on 32 vCPUs (AMD EPYC).", "ωB97X-D3(BJ) relaxation of a complex, its vibrations, and single points in four functionals, in PySCF, 2 runs (12 atoms): 1,300 to 1,604 s each on 16 vCPUs (AMD EPYC).", "CCSD(T) in a triple-zeta basis, and MP2 in that and a quadruple-zeta one, in PySCF, 2 runs (12 atoms): 5,123 to 7,381 s each on 32 vCPUs (AMD EPYC).", "CCSD(T) in a triple-zeta basis, and MP2 in that and a quadruple-zeta one, in PySCF (9 atoms): 2,289 s on 16 vCPUs (AMD EPYC).", "CCSD(T) in a triple-zeta basis, and MP2 in that and a quadruple-zeta one, in PySCF (3 atoms): 43 s on 4 vCPUs (AMD EPYC)."]}